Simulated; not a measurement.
{"formula": "CaY4Pd15", "space_group": "P4/mmm", "property": "Bader charges", "method": {"name": "r²SCAN, with Bader's analysis of the density", "program": "our DFT code", "known_error": "In our tests on over 100 crystals, our DFT code's and VASP's mean charges of an element differed by 0.01 e in the median, and by about 0.3 e at most, in perchlorates, where our DFT code's match a calculation with all the electrons."}, "notes": ["Sites are numbered by element in the order of the structure's list, and are given only where an element's atoms differ by 0.05 e or more.", "A Bader charge is not an oxidation state: in a salt it's usually smaller, and in an alloy it also counts how the atoms share the space.", "Our own script averages the atoms' charges, and gives any maximum of the density on a bond between two like atoms of a non-metal or metalloid to those atoms.", "Electrons between the atoms, as in an electride, count as an atom's unless the density has a maximum there."], "structure": {"cell": {"a": 4.094, "c": 20.476}, "sites": [["Ca", "1a", 0, 0, 0], ["Y", "2g", 0, 0, 0.1996], ["Y", "2g", 0, 0, 0.4], ["Pd", "1c", 0.5, 0.5, 0], ["Pd", "2e", 0, 0.5, 0.5], ["Pd", "2h", 0.5, 0.5, 0.2003], ["Pd", "2h", 0.5, 0.5, 0.4], ["Pd", "4i", 0, 0.5, 0.1012], ["Pd", "4i", 0, 0.5, 0.3001]], "relaxed_in": "r²SCAN", "starting_structure": "a guess, made by putting other elements into another crystal's structure, and relaxing or resizing it with learned potentials"}, "values": {"mean_charges_e": {"Ca": 1.33, "Y": 1.74, "Pd": -0.55}, "charges_of_unlike_sites_e": {"Pd1": -0.49, "Pd2": -0.58, "Pd3": -0.56, "Pd4": -0.58, "Pd5": -0.52, "Pd6": -0.57}, "mean_basin_volumes_Å3": {"Ca": 11.5, "Y": 13.2, "Pd": 18.6}}, "ground_state": {"method": "r²SCAN", "program": "our DFT code", "energy_above_hull_meV_per_atom": 11, "magnetic_order": "none"}, "run_times": {"this_property": ["Our DFT code, r²SCAN single point with Bader charges (20 atoms, 676 k-points): 34 s on 16 vCPUs (Intel Xeon)."]}}